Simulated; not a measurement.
{"formula": "YMg3Pt12", "space_group": "P4/mmm", "property": "plasma frequency and Fermi velocity", "method": {"name": "r²SCAN", "program": "The DFT code and BoltzTraP2 26.3.1", "known_error": "In our tests on 28 metals, its plasma frequencies missed the measured ones by 13% in the median and were mostly too high, most of all in the magnets Fe and FeSn, at 1.7 and 2.6 times the measured."}, "notes": ["BoltzTraP2 interpolated the bands from 1356 irreducible k-points. The sums over the Fermi surface are at 300 K, without spin–orbit coupling. The plasma frequency is Drude's, unscreened. All electrons are taken to have one mean free path λ, which isn't calculated. Correlations that make electrons heavier are left out."], "structure": {"cell": {"a": 3.977, "c": 15.859}, "sites": [["Y", "1a", 0, 0, 0], ["Mg", "1b", 0, 0, 0.5], ["Mg", "2g", 0, 0, 0.2565], ["Pt", "1c", 0.5, 0.5, 0], ["Pt", "1d", 0.5, 0.5, 0.5], ["Pt", "2h", 0.5, 0.5, 0.2554], ["Pt", "4i", 0, 0.5, 0.1341], ["Pt", "4i", 0, 0.5, 0.3778]], "relaxed_in": "r²SCAN", "starting_structure": "a guess, made by putting other elements into another crystal's structure, and relaxing or resizing it with learned potentials"}, "values": {"plasma_frequency_eV": 4.71, "rms_fermi_velocity_1e5_m_per_s": 3.86, "resistivity_times_mean_free_path_1e-16_ohm_m2": 9.56, "lowest_plasma_frequency_eV": 3.85, "highest_plasma_frequency_eV": 5.09, "resistivity_times_mean_free_path_along_best_axis_1e-16_ohm_m2": 8.34, "resistivity_times_mean_free_path_along_worst_axis_1e-16_ohm_m2": 13.5}, "ground_state": {"method": "r²SCAN", "program": "dft", "energy_above_hull_meV_per_atom": 10, "magnetic_order": "none"}, "notes_on_the_results": {"notes": ["The plasma frequency is 5.09 eV in the ab plane and 3.85 along c, with a root mean square of 4.71. On their own k-mesh, these sums have 0.89 states per eV and atom at the Fermi level.", "The resistivity times λ is 8.34 × 10⁻¹⁶ Ω m² in the ab plane and 13.5 along c, with a harmonic mean of 9.56."]}, "run_times": {"this_property": ["r²SCAN single point with band energies, 10 runs (16 atoms, 196 k-points): from 8 s (bands at 44 k-points) to 42 s (bands at 320 k-points) on 16 vCPUs (AMD EPYC), summing to 4.4 min.", "BoltzTraP2, band interpolation and Boltzmann transport, 5 runs (16 atoms, 13 bands): from 4 s (44 irreducible k-points) to 16 s (1,356 irreducible k-points) on 4 vCPUs (AMD EPYC), summing to 42 s.", "Together these used 73 vCPU-minutes."]}}